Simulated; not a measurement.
{"series": "Wet etching by water, helped by H₃PO₄, with 3 further water molecules: Ge–H, with H or GeH₃ on the centre", "what_changes": "the number of GeH₃ groups on the centre", "about": "These values are gathered from the members' own records, and the series may have further members that aren't given here. A pair of members is compared in the methods that have both. The methods disagree on it if two put it in opposite orders, each by more than any stated margin, and it's otherwise too close to tell if one is within that margin. Signs are counted likewise. A percentage is null where the mean size is within the margin. Agreement between methods doesn't show that they're right.", "quantities": [{"quantity": "the free-energy barrier at 25 °C, in kJ/mol, as the largest rise from the separate reactants, their complex or an intermediate", "methods_and_checks": ["Each cluster is a free molecule, whose name gives the bond that breaks after a dash, or as atoms 1 and 2 of its SMILES, and one step's rate isn't a film's etch rate. The functionals' values are def2-TZVPD single points by PySCF 2.15.1, in SMD water unless another continuum is named, on B3LYP-D4's structures, which a learned potential proposed, and with B3LYP-D4's vibrations. Any CCSD(T) is Psi4 1.11's DLPNO, with MP2's correction to the basis limit and ωB97M-V's solvation. The separate reactants are the cluster alone, and the etchant with its waters, each at 1 mol/L but for water, which is pure. Every method's barrier is along the path whose top is the lowest found by ωB97M-V, though it may start from a minimum beside that path, and every method's highest free energy is on that same path, which needn't be the lowest by the other methods. These calculations missed their check against measurements. ωB97M-V's barriers are 13 kJ/mol (17%) off on average for molecules in water, and order 49 of 53 clearly different pairs rightly, but its differences are about as far off as the measured ones are large. Against films' etch rates it's 27 kJ/mol (30%) off for Si, Ge and their compounds, and 44 (54%) too low for metals' oxides. It orders only 24 of 35 clear pairs of films rightly, and wrongly makes nitride faster than silica in dilute HF, and Ge slower than Si in H₂O₂.", "Water's own path also runs in such a bath, so a barrier above water's doesn't mean that this etchant slows the step."], "members": [{"member": "GeH₃–H", "note": "Direct.", "ωB97M-V": 160.1, "PBE0-D3(BJ)": 155.1, "r²SCAN-D4": 149.4, "LC-ωPBE-D3(BJ)": 162.8, "ωB97M-V in C-PCM": 185.7}, {"member": "GeH₂(GeH₃)–H", "note": "Direct.", "ωB97M-V": 155.5, "PBE0-D3(BJ)": 146.7, "r²SCAN-D4": 139.6, "LC-ωPBE-D3(BJ)": 155.0, "ωB97M-V in C-PCM": 170.5}, {"member": "GeH(GeH₃)₂–H", "note": "Direct. Its record lists a doubt.", "ωB97M-V": 157.6, "PBE0-D3(BJ)": 151.3, "r²SCAN-D4": 143.2, "LC-ωPBE-D3(BJ)": 157.9, "ωB97M-V in C-PCM": 174.5}, {"member": "Ge(GeH₃)₃–H", "note": "Direct.", "ωB97M-V": 156.7, "PBE0-D3(BJ)": 150.6, "r²SCAN-D4": 142.9, "LC-ωPBE-D3(BJ)": 157.2, "ωB97M-V in C-PCM": 174.3}], "agreement": {"margin": 4.0, "all methods": {"on_each_member's_sign": {"agree": 4, "disagree": 0}, "on_each_pair's_order": {"agree": 1, "disagree": 0, "too_close_to_tell": 5}}, "PBE0-D3(BJ) against ωB97M-V": {"on_each_member's_sign": {"agree": 4, "disagree": 0}, "on_each_pair's_order": {"agree": 1, "disagree": 0, "too_close_to_tell": 5}, "mean_difference": -6.55, "mean_absolute_difference_as_percent_of_the_mean_size": 4.2, "mean_absolute_difference_in_changes_between_members_as_percent_of_their_mean_size": null}, "r²SCAN-D4 against ωB97M-V": {"on_each_member's_sign": {"agree": 4, "disagree": 0}, "on_each_pair's_order": {"agree": 1, "disagree": 0, "too_close_to_tell": 5}, "mean_difference": -13.7, "mean_absolute_difference_as_percent_of_the_mean_size": 8.7, "mean_absolute_difference_in_changes_between_members_as_percent_of_their_mean_size": null}, "LC-ωPBE-D3(BJ) against ωB97M-V": {"on_each_member's_sign": {"agree": 4, "disagree": 0}, "on_each_pair's_order": {"agree": 1, "disagree": 0, "too_close_to_tell": 5}, "mean_difference": 0.75, "mean_absolute_difference_as_percent_of_the_mean_size": 0.6, "mean_absolute_difference_in_changes_between_members_as_percent_of_their_mean_size": null}, "ωB97M-V in C-PCM against ωB97M-V": {"on_each_member's_sign": {"agree": 4, "disagree": 0}, "on_each_pair's_order": {"agree": 1, "disagree": 0, "too_close_to_tell": 5}, "mean_difference": 18.8, "mean_absolute_difference_as_percent_of_the_mean_size": 11.9, "mean_absolute_difference_in_changes_between_members_as_percent_of_their_mean_size": null}}}, {"quantity": "the path's highest free energy above the separate reactants at 25 °C, in kJ/mol", "methods_and_checks": ["Each cluster is a free molecule, whose name gives the bond that breaks after a dash, or as atoms 1 and 2 of its SMILES, and one step's rate isn't a film's etch rate. The functionals' values are def2-TZVPD single points by PySCF 2.15.1, in SMD water unless another continuum is named, on B3LYP-D4's structures, which a learned potential proposed, and with B3LYP-D4's vibrations. Any CCSD(T) is Psi4 1.11's DLPNO, with MP2's correction to the basis limit and ωB97M-V's solvation. The separate reactants are the cluster alone, and the etchant with its waters, each at 1 mol/L but for water, which is pure. Every method's barrier is along the path whose top is the lowest found by ωB97M-V, though it may start from a minimum beside that path, and every method's highest free energy is on that same path, which needn't be the lowest by the other methods. These calculations missed their check against measurements. ωB97M-V's barriers are 13 kJ/mol (17%) off on average for molecules in water, and order 49 of 53 clearly different pairs rightly, but its differences are about as far off as the measured ones are large. Against films' etch rates it's 27 kJ/mol (30%) off for Si, Ge and their compounds, and 44 (54%) too low for metals' oxides. It orders only 24 of 35 clear pairs of films rightly, and wrongly makes nitride faster than silica in dilute HF, and Ge slower than Si in H₂O₂.", "Water's own path also runs in such a bath, so a barrier above water's doesn't mean that this etchant slows the step."], "members": [{"member": "GeH₃–H", "ωB97M-V": 160.1, "PBE0-D3(BJ)": 155.1, "r²SCAN-D4": 149.4, "LC-ωPBE-D3(BJ)": 162.8, "ωB97M-V in C-PCM": 185.7}, {"member": "GeH₂(GeH₃)–H", "ωB97M-V": 155.5, "PBE0-D3(BJ)": 146.7, "r²SCAN-D4": 139.6, "LC-ωPBE-D3(BJ)": 155.0, "ωB97M-V in C-PCM": 170.5}, {"member": "GeH(GeH₃)₂–H", "ωB97M-V": 157.6, "PBE0-D3(BJ)": 151.3, "r²SCAN-D4": 143.2, "LC-ωPBE-D3(BJ)": 157.9, "ωB97M-V in C-PCM": 174.5}, {"member": "Ge(GeH₃)₃–H", "ωB97M-V": 156.7, "PBE0-D3(BJ)": 150.6, "r²SCAN-D4": 142.9, "LC-ωPBE-D3(BJ)": 157.2, "ωB97M-V in C-PCM": 174.3}], "agreement": {"margin": 4.0, "all methods": {"on_each_member's_sign": {"agree": 4, "disagree": 0}, "on_each_pair's_order": {"agree": 1, "disagree": 0, "too_close_to_tell": 5}}, "PBE0-D3(BJ) against ωB97M-V": {"on_each_member's_sign": {"agree": 4, "disagree": 0}, "on_each_pair's_order": {"agree": 1, "disagree": 0, "too_close_to_tell": 5}, "mean_difference": -6.55, "mean_absolute_difference_as_percent_of_the_mean_size": 4.2, "mean_absolute_difference_in_changes_between_members_as_percent_of_their_mean_size": null}, "r²SCAN-D4 against ωB97M-V": {"on_each_member's_sign": {"agree": 4, "disagree": 0}, "on_each_pair's_order": {"agree": 1, "disagree": 0, "too_close_to_tell": 5}, "mean_difference": -13.7, "mean_absolute_difference_as_percent_of_the_mean_size": 8.7, "mean_absolute_difference_in_changes_between_members_as_percent_of_their_mean_size": null}, "LC-ωPBE-D3(BJ) against ωB97M-V": {"on_each_member's_sign": {"agree": 4, "disagree": 0}, "on_each_pair's_order": {"agree": 1, "disagree": 0, "too_close_to_tell": 5}, "mean_difference": 0.75, "mean_absolute_difference_as_percent_of_the_mean_size": 0.6, "mean_absolute_difference_in_changes_between_members_as_percent_of_their_mean_size": null}, "ωB97M-V in C-PCM against ωB97M-V": {"on_each_member's_sign": {"agree": 4, "disagree": 0}, "on_each_pair's_order": {"agree": 1, "disagree": 0, "too_close_to_tell": 5}, "mean_difference": 18.8, "mean_absolute_difference_as_percent_of_the_mean_size": 11.9, "mean_absolute_difference_in_changes_between_members_as_percent_of_their_mean_size": null}}}]}